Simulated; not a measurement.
{"material": "P4₂/nmc ZrO₂(100) on P-4m2 InGaSb₂(100) [zincblende (110)]", "family": "junctions of semiconductors and insulators", "design": {"substrate": "InGaSb2", "film": "ZrO2 P4_2/nmc", "fit": 1}, "method": "One abrupt interface between two stoichiometric slabs in vacuum, at 0 K, with the film strained to the substrate. Indices are on the axes of each space group's standard setting. Each crystal was relaxed beforehand in r²SCAN+rVV10 in VASP. The learned potential PET-MAD ranked its faces and endings, and with D3 chose the arrangement, and but for magnetic metals and some other magnets set the film's thinning and inner displacements and each slab's far face, which DFT holds as they are. r²SCAN+rVV10 in our DFT code (PAW, 480 eV, dipole correction) relaxed up to 6 Å on each side of the interface, and the same atoms of each slab alone, for up to three pairs of endings. The values are those of the pair with the highest work of separation less the cost of its two cuts, which is the potential's less what the bare slabs gain in DFT. Band edges are those of the unstrained bulk crystals in HSE06, plus any spin–orbit shift, lined up by the atoms' potentials in each slab's middle, and followed to the interface along any field there. The spin–orbit shifts of InGaSb₂ are HSE06's own, on that build. They're how far the whole zone's edges move, against the mean potential, when the coupling is turned on. The spin–orbit shifts of ZrO₂ are from r²SCAN in VASP.", "check_against_measurements": {"summary": "The valence offsets were compared with published measurements on 103 pairs, whatever face was measured, and the conduction offsets on 40, many of them derived from measured gaps. They were 0.91 and 0.93 eV off (root mean square). Half of the valence offsets were within 0.38 eV, but 19 missed by over 1 eV, and the worst by 3.9 eV. Sorted afterwards, those with a face that is said to be made neutral by a partly filled plane, or with a warning of a field, did no better than predicting no change, and those with a gap of over 6 eV were about 1.2 eV off. The work and the dipole are unchecked. About a fifth of the library was added after this comparison: most of its magnets, ordered alloys and semimetals, every crystal of over 24 atoms, and those with Pr, Nd or a noble gas.", "properties": {"valence offset": {"bar": "missed, with a mean error in a change of 0.92 eV, against a bar of 0.35 and 1.76 for predicting no change", "least_change_taken_as_resolved": "0.95 eV"}, "conduction offset": {"bar": "missed, with a mean error in a change of 0.70 eV, against a bar of 0.35 and 1.42 for predicting no change", "least_change_taken_as_resolved": "0.95 eV"}}}, "warnings": ["Under this face, InGaSb₂'s ordered cell has planes with unlike shares of In and Ga, where a random alloy's are alike. So its bare levels and the values belong to this ordering and ending, and needn't be the alloy's.", "InGaSb₂ is a small ordered cell, which stands for a crystal whose mixed atoms are usually disordered. Its gap and band edges may differ from a random one's by a few tenths of an eV.", "Nothing tests how far the two crystals would react in time, or whether this interface could be grown. Other faces, endings or oxygen contents can give very different values."], "caution": "Some of these results are doubtful; see the notes after them.", "substrate": {"formula": "InGaSb2", "space_group": "P-4m2", "lattice_lengths_A": [4.445, 4.445, 6.388], "face": "(100)", "cells_in_the_ending": 1, "outer_planes_before_relaxing": "GaSb, InSb at 2.2 Å", "on_the_relaxed_bare_face": "each element's outermost atom lies at a depth of 0.0 Å for Sb, 0.9 Å for Ga and 2.4 Å for In", "hse06_gap_eV": 0.08, "r2scan_rvv10_gap_without_spin_orbit_coupling_eV": 0.06, "spin_orbit_coupling_included": true, "bare_ionisation_energy_eV": 4.55, "bare_electron_affinity_eV": 4.47}, "film": {"formula": "ZrO2", "space_group": "P4_2/nmc", "lattice_lengths_A": [3.596, 3.596, 5.201], "face": "(100)", "cells_in_the_ending": 1, "outer_planes_before_relaxing": "ZrO₂, ZrO₂ at 1.8 Å", "on_the_relaxed_bare_face": "each element's outermost atom lies at a depth of 0.0 Å for O and 0.3 Å for Zr", "note": "The lattice lengths are the unstrained crystal's, and the bare levels the strained film's.", "hse06_gap_eV": 5.69, "r2scan_rvv10_gap_without_spin_orbit_coupling_eV": 4.58, "spin_orbit_coupling_included": true, "bare_ionisation_energy_eV": 6.99, "bare_electron_affinity_eV": 1.3}, "fit": "3 cells of ZrO₂(100) on 2 of InGaSb₂(100), with [011] along [001], in 56.8 Å² and 139 atoms; the film is strained by +1.8% and −0.5% in the plane and −0.6% along its normal", "values": {"valence_offset_eV": -3.87, "conduction_offset_eV": 1.74, "work_of_separation_J_per_m2": 0.89, "shortest_distance_across_A": 1.83, "interface_dipole_eV": -1.44, "alignment": "straddling (type I), with the lower conduction edge in InGaSb₂ and the higher valence edge in InGaSb₂"}, "standard_errors": {}, "definitions": {"valence_offset_eV": "The film's valence edge less the substrate's.", "conduction_offset_eV": "The film's conduction edge less the substrate's.", "work_of_separation_J_per_m2": "The energy to part the interface into two relaxed slabs, with the film still strained.", "shortest_distance_across_A": "The shortest distance between an atom of the substrate and one of the film.", "interface_dipole_eV": "How far joining raises the film's levels against the substrate's, from where a common vacuum level puts them."}, "search": ["the learned potential PET-MAD, with D3's dispersion, relaxed 32 placings of 2 pairs of endings, and has a work of separation of 0.94 J/m² for this one", "InGaSb₂ ends, before relaxing and in one cell of its face, in GaSb, InSb at 2.2 Å", "ZrO₂ ends, before relaxing and in one cell of its face, in ZrO₂, ZrO₂ at 1.8 Å", "InGaSb₂'s indices are on its ordered cell's axes, and its (100) is the (110) face of its parent zincblende"], "other_endings": ["in the same DFT with InGaSb₂ ending in InSb, GaSb at 2.2 Å, which ranks 0.21 J/m² behind: valence offset −3.74 eV, conduction offset +1.87 eV, dipole −1.16 eV and work of separation 0.67 J/m², with a bare ionisation energy of 4.41 eV for InGaSb₂ and O–In nearest across (its joined cell's furthest atom, of O, moved 0.93 Å)"], "bonding": "shortest distance across 1.83 Å (O–Ga, the film's atom first); contacts within 1.17 times their covalent radii and 0.7 Å of both atoms' shortest: O–Ga 1.8 per nm² at 1.83 Å, Zr–Sb 3.5 per nm² at 3.16–3.17 Å", "structure": {"cell_A": [[0.0, 6.388, 0.0], [-8.889, 0.0, 0.0], [0.0, 0.0, 56.0]], "symbols": "In Sb Ga Sb In Sb Ga Sb In Sb Ga Sb In Sb Ga Sb In Sb Ga Sb In Sb Ga Sb In Sb Ga Sb In Sb Ga Sb In Sb Ga Sb In Sb Ga Sb Zr O O Zr O O Zr O O Zr O O Zr O O Zr O O Zr O O Zr O O Zr O O Zr O O Zr O O Zr O O Zr O O Zr O O Zr O O Zr O O Zr O O Zr O O Zr O O Zr O O Zr O O Zr O O Zr O O Zr O O Zr O O Zr O O Zr O O Zr O O Zr O O Zr O O Zr O O Zr O O Zr O O", "substrate_atoms": 40, "positions_from_the_learned_potential_A": [[-4.45, 5.94, 8.21], [-2.23, 4.46, 7.46], [-2.22, 3.25, 9.84], [-4.44, 1.75, 9.9], [-4.44, 0.0, 12.12], [-2.22, 4.68, 12.12], [-2.22, 3.19, 14.34], [-4.44, 1.71, 14.34], [-4.44, 0.0, 16.56], [-2.22, 4.68, 16.56], [-2.22, 3.19, 18.79], [-4.44, 1.71, 18.79], [-4.44, 0.0, 21.01], [-2.22, 4.68, 21.01], [-2.21, 3.17, 23.2], [-4.45, 1.7, 23.24], [-4.52, 0.01, 25.51], [-2.26, 4.73, 25.36], [-2.23, 2.78, 27.11], [-4.44, 1.55, 27.81], [-0.01, 5.94, 8.21], [-6.67, 4.46, 7.46], [-6.66, 3.25, 9.84], [-8.89, 1.75, 9.9], [0.0, 0.0, 12.12], [-6.67, 4.68, 12.12], [-6.67, 3.19, 14.34], [0.0, 1.71, 14.34], [0.0, 0.0, 16.56], [-6.67, 4.68, 16.56], [-6.67, 3.19, 18.79], [0.0, 1.71, 18.79], [0.0, 0.0, 21.01], [-6.67, 4.68, 21.01], [-6.7, 3.15, 23.18], [-0.01, 1.64, 23.31], [-8.88, 6.38, 25.66], [-6.68, 4.65, 25.34], [-6.64, 3.14, 27.49], [-8.85, 1.69, 27.96], [-1.07, 2.89, 48.22], [-3.19, 2.74, 48.54], [-1.81, 0.72, 48.5], [-4.01, 3.91, 46.95], [-1.85, 4.01, 46.7], [-0.36, 1.83, 46.68], [-0.81, 2.6, 44.76], [-2.85, 2.28, 44.75], [-1.42, 0.13, 44.92], [-3.79, 3.57, 43.09], [-1.71, 3.81, 43.09], [-0.22, 1.68, 43.09], [-0.81, 2.54, 41.3], [-2.88, 2.31, 41.3], [-1.41, 0.18, 41.3], [-3.79, 3.57, 39.51], [-1.71, 3.81, 39.51], [-0.22, 1.68, 39.51], [-0.81, 2.54, 37.73], [-2.88, 2.31, 37.73], [-1.41, 0.18, 37.73], [-3.79, 3.57, 35.94], [-1.71, 3.81, 35.94], [-0.22, 1.68, 35.94], [-0.81, 2.54, 34.19], [-2.82, 2.27, 34.38], [-1.34, 0.22, 34.08], [-4.01, 3.83, 32.11], [-1.85, 3.76, 32.42], [-8.86, 1.9, 32.28], [-1.11, 2.59, 30.78], [-3.14, 2.62, 30.54], [-1.71, 0.49, 30.79], [-4.03, 0.77, 48.22], [-6.16, 0.61, 48.54], [-4.77, 4.98, 48.5], [-6.98, 1.78, 46.95], [-4.81, 1.88, 46.7], [-3.33, 6.09, 46.68], [-3.78, 0.48, 44.76], [-5.81, 0.15, 44.75], [-4.39, 4.39, 44.92], [-6.76, 1.44, 43.09], [-4.68, 1.68, 43.09], [-3.19, 5.93, 43.09], [-3.77, 0.41, 41.3], [-5.85, 0.18, 41.3], [-4.37, 4.44, 41.3], [-6.76, 1.44, 39.51], [-4.68, 1.68, 39.51], [-3.19, 5.93, 39.51], [-3.77, 0.41, 37.73], [-5.85, 0.18, 37.73], [-4.37, 4.44, 37.73], [-6.76, 1.44, 35.94], [-4.68, 1.68, 35.94], [-3.19, 5.93, 35.94], [-3.72, 0.51, 34.23], [-5.87, 0.2, 34.09], [-4.54, 4.28, 34.09], [-6.73, 1.43, 32.5], [-4.58, 1.73, 32.47], [-3.26, 5.88, 32.48], [-3.9, 0.62, 30.84], [-6.12, 0.69, 30.65], [-4.62, 5.01, 30.59], [-7.0, 5.02, 48.22], [-0.23, 4.87, 48.54], [-7.74, 2.85, 48.5], [-1.05, 6.04, 46.95], [-7.77, 6.14, 46.7], [-6.29, 3.96, 46.68], [-6.74, 4.73, 44.76], [-8.77, 4.41, 44.75], [-7.35, 2.26, 44.92], [-0.83, 5.7, 43.09], [-7.64, 5.94, 43.09], [-6.15, 3.8, 43.09], [-6.73, 4.67, 41.3], [-8.81, 4.44, 41.3], [-7.33, 2.31, 41.3], [-0.83, 5.7, 39.51], [-7.64, 5.94, 39.51], [-6.15, 3.8, 39.51], [-6.73, 4.67, 37.73], [-8.81, 4.44, 37.73], [-7.33, 2.31, 37.73], [-0.83, 5.7, 35.94], [-7.64, 5.94, 35.94], [-6.15, 3.8, 35.94], [-6.76, 4.62, 34.15], [-8.85, 4.42, 34.15], [-7.29, 2.41, 34.23], [-0.91, 5.64, 32.26], [-7.71, 5.97, 32.42], [-6.3, 3.69, 32.13], [-6.78, 5.05, 30.59], [-0.01, 4.36, 30.7], [-6.75, 4.4, 28.8]], "relaxed_positions_A": [[-4.45, 5.94, 8.21], [-2.23, 4.46, 7.46], [-2.22, 3.25, 9.84], [-4.44, 1.75, 9.9], [-4.44, 0.0, 12.12], [-2.22, 4.68, 12.12], [-2.22, 3.19, 14.34], [-4.44, 1.71, 14.34], [-4.44, 0.0, 16.56], [-2.22, 4.68, 16.56], [-2.22, 3.19, 18.79], [-4.44, 1.71, 18.79], [-4.44, 0.0, 21.01], [-2.22, 4.68, 21.01], [-2.21, 3.16, 23.19], [-4.45, 1.7, 23.25], [-4.49, 0.02, 25.52], [-2.24, 4.72, 25.37], [-2.25, 2.79, 27.14], [-4.45, 1.55, 27.85], [-0.01, 5.94, 8.21], [-6.67, 4.46, 7.46], [-6.66, 3.25, 9.84], [-8.89, 1.75, 9.9], [0.0, 0.0, 12.12], [-6.67, 4.68, 12.12], [-6.67, 3.19, 14.34], [0.0, 1.71, 14.34], [0.0, 0.0, 16.56], [-6.67, 4.68, 16.56], [-6.67, 3.19, 18.79], [0.0, 1.71, 18.79], [0.0, 0.0, 21.01], [-6.67, 4.68, 21.01], [-6.7, 3.17, 23.18], [-0.01, 1.65, 23.32], [-8.88, 6.37, 25.65], [-6.67, 4.67, 25.35], [-6.66, 3.13, 27.5], [-8.87, 1.69, 27.97], [-1.06, 2.9, 48.23], [-3.19, 2.74, 48.55], [-1.81, 0.73, 48.51], [-4.01, 3.91, 46.96], [-1.84, 4.01, 46.71], [-0.36, 1.84, 46.69], [-0.81, 2.61, 44.77], [-2.84, 2.28, 44.76], [-1.42, 0.14, 44.92], [-3.79, 3.58, 43.1], [-1.71, 3.81, 43.09], [-0.22, 1.68, 43.1], [-0.8, 2.55, 41.31], [-2.88, 2.31, 41.31], [-1.4, 0.19, 41.31], [-3.79, 3.58, 39.52], [-1.71, 3.81, 39.52], [-0.22, 1.68, 39.52], [-0.8, 2.55, 37.74], [-2.88, 2.31, 37.73], [-1.4, 0.19, 37.73], [-3.79, 3.58, 35.95], [-1.71, 3.81, 35.95], [-0.22, 1.68, 35.95], [-0.8, 2.55, 34.19], [-2.81, 2.27, 34.39], [-1.33, 0.23, 34.09], [-3.99, 3.83, 32.12], [-1.85, 3.75, 32.45], [-8.85, 1.9, 32.28], [-1.1, 2.6, 30.79], [-3.13, 2.64, 30.55], [-1.7, 0.51, 30.81], [-4.03, 0.77, 48.23], [-6.15, 0.61, 48.55], [-4.77, 4.99, 48.51], [-6.97, 1.79, 46.96], [-4.8, 1.89, 46.71], [-3.32, 6.09, 46.69], [-3.77, 0.48, 44.77], [-5.81, 0.15, 44.76], [-4.38, 4.39, 44.92], [-6.75, 1.45, 43.1], [-4.67, 1.68, 43.09], [-3.18, 5.94, 43.1], [-3.76, 0.42, 41.31], [-5.84, 0.18, 41.31], [-4.37, 4.45, 41.31], [-6.75, 1.45, 39.52], [-4.67, 1.68, 39.52], [-3.18, 5.94, 39.52], [-3.76, 0.42, 37.74], [-5.84, 0.18, 37.73], [-4.37, 4.45, 37.73], [-6.75, 1.45, 35.95], [-4.67, 1.68, 35.95], [-3.18, 5.94, 35.95], [-3.72, 0.51, 34.22], [-5.85, 0.2, 34.11], [-4.53, 4.29, 34.1], [-6.71, 1.44, 32.51], [-4.56, 1.73, 32.49], [-3.24, 5.87, 32.49], [-3.9, 0.62, 30.83], [-6.11, 0.69, 30.67], [-4.61, 5.02, 30.6], [-6.99, 5.03, 48.23], [-0.22, 4.87, 48.55], [-7.73, 2.86, 48.51], [-1.05, 6.04, 46.96], [-7.77, 6.14, 46.71], [-6.28, 3.97, 46.69], [-6.73, 4.74, 44.77], [-8.77, 4.41, 44.76], [-7.34, 2.26, 44.92], [-0.83, 5.71, 43.1], [-7.64, 5.94, 43.09], [-6.14, 3.81, 43.1], [-6.73, 4.68, 41.31], [-8.81, 4.44, 41.31], [-7.33, 2.32, 41.31], [-0.83, 5.71, 39.52], [-7.64, 5.94, 39.52], [-6.14, 3.81, 39.52], [-6.73, 4.68, 37.74], [-8.81, 4.44, 37.73], [-7.33, 2.32, 37.73], [-0.83, 5.71, 35.95], [-7.64, 5.94, 35.95], [-6.14, 3.81, 35.95], [-6.75, 4.63, 34.14], [-8.84, 4.42, 34.17], [-7.29, 2.41, 34.24], [-0.91, 5.64, 32.27], [-7.7, 5.97, 32.46], [-6.29, 3.69, 32.14], [-6.78, 5.06, 30.58], [-0.01, 4.38, 30.73], [-6.74, 4.39, 28.82]], "largest_force_eV_per_A": 0.04}, "notes_on_the_results": {"warnings": ["Spin–orbit coupling may close or invert InGaSb₂'s gap, so its edges may be out by a few tenths of an eV.", "The joined cell has rearranged, moving an atom of O in ZrO₂ by 2.8 Å, and another search could end elsewhere.", "The crystals have begun to react or mix, and the values include that. These atoms have lost at least half of their shortest bonds to their own crystal, and are bonded to the other: 1 O of ZrO₂ (from Zr to Ga).", "The comparison with measurements had no search of the whole zone, and took every spin–orbit shift from r²SCAN, so it doesn't test how the edges of InGaSb₂ are found here."]}, "run_times": ["structure search with the learned potential PET-MAD and D3 (139 atoms): 363 s on 16 vCPUs (AMD EPYC).", "r²SCAN+rVV10 potentials and edges of a bulk crystal in our DFT code, 2 runs (4 to 6 atoms): 4 s each on 16 vCPUs (AMD EPYC).", "HSE06 band edges of a bulk crystal in our DFT code, 2 runs (4 to 6 atoms): 6 s each on 16 vCPUs (AMD EPYC).", "r²SCAN+rVV10 relaxation of a slab in our DFT code, 5 runs (40 to 139 atoms): 24 to 697 s each on 16 vCPUs (AMD EPYC, Intel Xeon).", "r²SCAN+rVV10 single point of a slab in our DFT code, 5 runs (40 to 139 atoms): 26 to 289 s each on 16 vCPUs (AMD EPYC).", "HSE06 band edges of InGaSb₂, at listed points and over the zone, in our DFT code (4 atoms): 8 s on 16 vCPUs (AMD EPYC).", "HSE06 band edges of InGaSb₂ over the zone, without and with spin–orbit coupling, each started from r²SCAN, in our DFT code (4 atoms): 70 s on 16 vCPUs (Intel Xeon).", "HSE06 band edges of ZrO₂, at listed points and over the zone, in our DFT code (6 atoms): 6 s on 16 vCPUs (Intel Xeon)."]}